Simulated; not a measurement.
{"material": "P-4m2 InGaSb₂(100) [zincblende (110)] on Cmcm YBO₃(100)", "family": "junctions of semiconductors and insulators", "design": {"substrate": "YBO3", "film": "InGaSb2", "fit": 1}, "method": "One abrupt interface between two stoichiometric slabs in vacuum, at 0 K, with the film strained to the substrate. Indices are on the axes of each space group's standard setting. Each crystal was relaxed beforehand in r²SCAN+rVV10 in VASP. The learned potential PET-MAD ranked its faces and endings, and with D3 chose the arrangement, and but for magnetic metals and some other magnets set the film's thinning and inner displacements and each slab's far face, which DFT holds as they are. r²SCAN+rVV10 in our DFT code (PAW, 480 eV, dipole correction) relaxed up to 6 Å on each side of the interface, and the same atoms of each slab alone, for up to three pairs of endings. The values are those of the pair with the highest work of separation less the cost of its two cuts, which is the potential's less what the bare slabs gain in DFT. Band edges are those of the unstrained bulk crystals in HSE06, plus any spin–orbit shift from r²SCAN in VASP, lined up by the atoms' potentials in each slab's middle, and followed to the interface along any field there.", "check_against_measurements": {"summary": "The valence offsets were compared with published measurements on 103 pairs, whatever face was measured, and the conduction offsets on 40, many of them derived from measured gaps. They were 0.91 and 0.93 eV off (root mean square). Half of the valence offsets were within 0.38 eV, but 19 missed by over 1 eV, and the worst by 3.9 eV. Sorted afterwards, those with a face that is said to be made neutral by a partly filled plane, or with a warning of a field, did no better than predicting no change, and those with a gap of over 6 eV were about 1.2 eV off. The work and the dipole are unchecked. About a fifth of the library was added after this comparison: most of its magnets, ordered alloys and semimetals, every crystal of over 24 atoms, and those with Pr, Nd or a noble gas.", "properties": {"valence offset": {"bar": "missed, with a mean error in a change of 0.92 eV, against a bar of 0.35 and 1.76 for predicting no change", "least_change_taken_as_resolved": "0.95 eV"}, "conduction offset": {"bar": "missed, with a mean error in a change of 0.70 eV, against a bar of 0.35 and 1.42 for predicting no change", "least_change_taken_as_resolved": "0.95 eV"}}}, "known_limit": "Our DFT code often warns that a k-mesh, which is shifted off Γ, lacks the crystal's symmetry. For 107 bulk crystals with that warning, the HSE06 gaps were within 0.1 eV of VASP's. Its effect on the slabs is untested.", "warnings": ["Under this face, InGaSb₂'s ordered cell has planes with unlike shares of In and Ga, where a random alloy's are alike. So its bare levels and the values belong to this ordering and ending, and needn't be the alloy's.", "Only those faces of YBO₃ that have small cells were tried, so it may have one of lower energy.", "InGaSb₂ is a small ordered cell, which stands for a crystal whose mixed atoms are usually disordered. Its gap and band edges may differ from a random one's by a few tenths of an eV.", "Nothing tests how far the two crystals would react in time, or whether this interface could be grown. Other faces, endings or oxygen contents can give very different values."], "caution": "Some of these results are doubtful; see the notes after them.", "substrate": {"formula": "YBO3", "space_group": "Cmcm", "lattice_lengths_A": [11.308, 6.519, 8.816], "face": "(100)", "cells_in_the_ending": 1, "outer_planes_before_relaxing": "Y₂O₄, B₂O₂ at 0.7 Å, Y₂B₂O₆ at 2.0 Å", "on_the_relaxed_bare_face": "each element's outermost atom lies at a depth of 0.0 Å for O, 0.3 Å for Y and 0.6 Å for B", "hse06_gap_eV": 7.12, "r2scan_rvv10_gap_without_spin_orbit_coupling_eV": 5.88, "spin_orbit_coupling_included": true, "bare_ionisation_energy_eV": 7.07, "bare_electron_affinity_eV": -0.05}, "film": {"formula": "InGaSb2", "space_group": "P-4m2", "lattice_lengths_A": [4.445, 4.445, 6.388], "face": "(100)", "cells_in_the_ending": 1, "outer_planes_before_relaxing": "InSb, GaSb at 2.2 Å", "on_the_relaxed_bare_face": "each element's outermost atom lies at a depth of 0.0 Å for Sb, 0.7 Å for In and 2.4 Å for Ga", "note": "The lattice lengths are the unstrained crystal's, and the bare levels the strained film's.", "hse06_gap_eV": 0.11, "r2scan_rvv10_gap_without_spin_orbit_coupling_eV": 0.06, "spin_orbit_coupling_included": true, "bare_ionisation_energy_eV": 4.47, "bare_electron_affinity_eV": 4.35}, "fit": "2 cells of InGaSb₂(100) on 1 of YBO₃(100), with [001] along [010], in 57.5 Å² and 160 atoms; the film is strained by +2.1% and −0.8% in the plane and −0.6% along its normal", "values": {"valence_offset_eV": 4.07, "conduction_offset_eV": -2.94, "work_of_separation_J_per_m2": 0.84, "shortest_distance_across_A": 2.24, "interface_dipole_eV": 1.46, "alignment": "straddling (type I), with the lower conduction edge in InGaSb₂ and the higher valence edge in InGaSb₂"}, "standard_errors": {}, "definitions": {"valence_offset_eV": "The film's valence edge less the substrate's.", "conduction_offset_eV": "The film's conduction edge less the substrate's.", "work_of_separation_J_per_m2": "The energy to part the interface into two relaxed slabs, with the film still strained.", "shortest_distance_across_A": "The shortest distance between an atom of the substrate and one of the film.", "interface_dipole_eV": "How far joining raises the film's levels against the substrate's, from where a common vacuum level puts them."}, "search": ["the learned potential PET-MAD, with D3's dispersion, relaxed 32 placings of 2 pairs of endings, and has a work of separation of 0.89 J/m² for this one", "YBO₃ ends, before relaxing and in one cell of its face, in Y₂O₄, B₂O₂ at 0.7 Å, Y₂B₂O₆ at 2.0 Å", "InGaSb₂ ends, before relaxing and in one cell of its face, in InSb, GaSb at 2.2 Å", "InGaSb₂'s indices are on its ordered cell's axes, and its (100) is the (110) face of its parent zincblende"], "other_endings": ["in the same DFT with InGaSb₂ ending in GaSb, InSb at 2.2 Å, which ranks 0.22 J/m² behind: valence offset +4.32 eV, conduction offset −2.69 eV, dipole +1.85 eV and work of separation 0.63 J/m², with a bare ionisation energy of 4.60 eV for InGaSb₂ and Ga–O nearest across (its joined cell's furthest atom, of Ga, moved 0.62 Å)"], "bonding": "shortest distance across 2.24 Å (In–O, the film's atom first); contacts within 1.17 times their covalent radii and 0.7 Å of both atoms' shortest: In–O 3.5 per nm² at 2.24–2.26 Å, Sb–Y 3.5 per nm² at 3.11–3.12 Å", "structure": {"cell_A": [[6.519, 0.0, 0.0], [0.0, 8.816, 0.0], [0.0, 0.0, 57.6]], "symbols": "O O O O Y Y B B O O Y Y B B O O O O O O O O B B Y Y O O O O O O O O Y Y B B O O Y Y B B O O O O O O O O B B Y Y O O O O O O O O Y Y B B O O Y Y B B O O O O O O O O B B Y Y O O O O O O O O Y Y B B O O Y Y B B O O O O O O O O B B Y Y O O O O Ga Sb In Sb Ga Sb In Sb Ga Sb In Sb Ga Sb In Sb Ga Sb In Sb Ga Sb In Sb Ga Sb In Sb Ga Sb In Sb Ga Sb In Sb Ga Sb In Sb", "substrate_atoms": 120, "positions_from_the_learned_potential_A": [[4.48, 5.33, 7.11], [4.48, 7.89, 7.11], [2.04, 3.49, 7.12], [2.04, 0.92, 7.12], [6.52, 0.0, 7.45], [0.0, 4.41, 7.44], [1.79, 2.2, 7.68], [4.73, 6.61, 7.68], [0.22, 2.2, 7.86], [6.3, 6.61, 7.86], [3.26, 0.0, 8.91], [3.26, 4.41, 8.91], [0.53, 6.61, 9.15], [5.99, 2.2, 9.15], [4.06, 6.61, 9.06], [2.46, 2.2, 9.06], [1.22, 7.89, 9.15], [5.3, 0.93, 9.15], [5.3, 3.49, 9.15], [1.22, 5.34, 9.15], [6.16, 6.61, 10.33], [0.36, 2.2, 10.33], [4.64, 6.61, 10.45], [1.88, 2.2, 10.46], [6.52, 8.82, 11.07], [0.0, 4.41, 11.07], [2.23, 3.45, 11.08], [2.22, 0.96, 11.08], [4.29, 5.37, 11.08], [4.29, 7.85, 11.08], [1.03, 5.36, 12.78], [1.03, 7.86, 12.78], [5.49, 3.45, 12.78], [5.49, 0.95, 12.78], [3.26, 0.0, 12.83], [3.26, 4.41, 12.83], [5.13, 2.2, 13.39], [1.39, 6.61, 13.39], [3.63, 2.2, 13.53], [2.89, 6.61, 13.53], [0.0, 0.0, 14.76], [0.0, 4.41, 14.76], [3.76, 6.61, 14.76], [2.76, 2.2, 14.76], [0.77, 6.61, 14.76], [5.75, 2.2, 14.76], [4.47, 7.88, 14.76], [2.05, 0.94, 14.76], [2.05, 3.47, 14.76], [4.47, 5.34, 14.76], [2.89, 6.61, 15.99], [3.63, 2.2, 15.99], [1.39, 6.61, 16.13], [5.13, 2.2, 16.13], [3.26, 0.0, 16.69], [3.26, 4.41, 16.69], [5.49, 3.45, 16.74], [5.49, 0.95, 16.74], [1.03, 5.36, 16.74], [1.03, 7.86, 16.74], [4.29, 5.36, 18.43], [4.29, 7.86, 18.43], [2.23, 3.45, 18.43], [2.23, 0.95, 18.43], [0.0, 0.0, 18.49], [0.0, 4.41, 18.49], [1.87, 2.2, 19.05], [4.65, 6.61, 19.05], [0.37, 2.2, 19.18], [6.15, 6.61, 19.18], [3.26, 0.0, 20.41], [3.26, 4.41, 20.41], [0.5, 6.61, 20.41], [6.02, 2.2, 20.41], [4.03, 6.61, 20.41], [2.49, 2.2, 20.41], [1.21, 7.88, 20.41], [5.31, 0.94, 20.41], [5.31, 3.47, 20.41], [1.21, 5.34, 20.41], [6.15, 6.61, 21.64], [0.37, 2.2, 21.64], [4.65, 6.61, 21.78], [1.87, 2.2, 21.78], [0.0, 0.0, 22.34], [0.0, 4.41, 22.34], [2.23, 3.45, 22.4], [2.23, 0.95, 22.4], [4.29, 5.36, 22.4], [4.29, 7.86, 22.4], [1.05, 5.38, 24.11], [1.0, 7.87, 24.17], [5.5, 3.46, 24.11], [5.44, 0.96, 24.04], [3.26, 0.02, 24.11], [3.26, 4.43, 24.11], [5.13, 2.2, 24.69], [1.39, 6.62, 24.76], [3.62, 2.24, 24.85], [2.9, 6.65, 24.86], [0.05, 8.8, 26.19], [0.0, 4.4, 26.07], [3.76, 6.62, 26.06], [2.78, 2.22, 26.07], [0.79, 6.55, 26.16], [5.76, 2.13, 26.04], [4.45, 7.91, 26.12], [2.07, 0.96, 26.07], [2.09, 3.51, 26.14], [4.48, 5.37, 26.03], [2.95, 6.56, 27.31], [3.62, 2.17, 27.31], [1.44, 6.66, 27.54], [5.16, 2.26, 27.41], [3.28, 8.79, 27.86], [3.34, 4.41, 27.87], [5.46, 3.56, 27.87], [5.54, 1.05, 28.1], [1.1, 5.45, 28.29], [1.19, 7.96, 28.04], [2.48, 3.23, 49.62], [1.27, 1.03, 50.49], [6.25, 1.03, 48.09], [4.49, 3.23, 47.93], [2.91, 3.23, 45.78], [1.39, 1.03, 45.78], [6.17, 1.03, 43.57], [4.43, 3.23, 43.57], [2.91, 3.23, 41.36], [1.39, 1.03, 41.36], [6.17, 1.03, 39.15], [4.43, 3.23, 39.15], [2.91, 3.23, 36.94], [1.39, 1.03, 36.94], [6.29, 1.01, 34.61], [4.5, 3.2, 34.85], [2.96, 3.26, 32.73], [1.46, 1.05, 32.32], [5.81, 1.07, 30.3], [4.39, 3.44, 30.6], [2.48, 7.64, 49.62], [1.27, 5.43, 50.49], [6.25, 5.44, 48.09], [4.49, 7.64, 47.93], [2.91, 7.64, 45.78], [1.39, 5.44, 45.78], [6.17, 5.44, 43.57], [4.43, 7.64, 43.57], [2.91, 7.64, 41.36], [1.39, 5.44, 41.36], [6.17, 5.44, 39.15], [4.43, 7.64, 39.15], [2.91, 7.64, 36.94], [1.39, 5.44, 36.94], [6.17, 5.46, 34.69], [4.46, 7.69, 34.78], [3.0, 7.63, 32.56], [1.47, 5.45, 32.53], [6.46, 5.39, 30.14], [4.5, 7.46, 30.42]], "relaxed_positions_A": [[4.48, 5.33, 7.11], [4.48, 7.89, 7.11], [2.04, 3.49, 7.12], [2.04, 0.92, 7.12], [6.52, 0.0, 7.45], [0.0, 4.41, 7.44], [1.79, 2.2, 7.68], [4.73, 6.61, 7.68], [0.22, 2.2, 7.86], [6.3, 6.61, 7.86], [3.26, 0.0, 8.91], [3.26, 4.41, 8.91], [0.53, 6.61, 9.15], [5.99, 2.2, 9.15], [4.06, 6.61, 9.06], [2.46, 2.2, 9.06], [1.22, 7.89, 9.15], [5.3, 0.93, 9.15], [5.3, 3.49, 9.15], [1.22, 5.34, 9.15], [6.16, 6.61, 10.33], [0.36, 2.2, 10.33], [4.64, 6.61, 10.45], [1.88, 2.2, 10.46], [6.52, 8.82, 11.07], [0.0, 4.41, 11.07], [2.23, 3.45, 11.08], [2.22, 0.96, 11.08], [4.29, 5.37, 11.08], [4.29, 7.85, 11.08], [1.03, 5.36, 12.78], [1.03, 7.86, 12.78], [5.49, 3.45, 12.78], [5.49, 0.95, 12.78], [3.26, 0.0, 12.83], [3.26, 4.41, 12.83], [5.13, 2.2, 13.39], [1.39, 6.61, 13.39], [3.63, 2.2, 13.53], [2.89, 6.61, 13.53], [0.0, 0.0, 14.76], [0.0, 4.41, 14.76], [3.76, 6.61, 14.76], [2.76, 2.2, 14.76], [0.77, 6.61, 14.76], [5.75, 2.2, 14.76], [4.47, 7.88, 14.76], [2.05, 0.94, 14.76], [2.05, 3.47, 14.76], [4.47, 5.34, 14.76], [2.89, 6.61, 15.99], [3.63, 2.2, 15.99], [1.39, 6.61, 16.13], [5.13, 2.2, 16.13], [3.26, 0.0, 16.69], [3.26, 4.41, 16.69], [5.49, 3.45, 16.74], [5.49, 0.95, 16.74], [1.03, 5.36, 16.74], [1.03, 7.86, 16.74], [4.29, 5.36, 18.43], [4.29, 7.86, 18.43], [2.23, 3.45, 18.43], [2.23, 0.95, 18.43], [0.0, 0.0, 18.49], [0.0, 4.41, 18.49], [1.87, 2.2, 19.05], [4.65, 6.61, 19.05], [0.37, 2.2, 19.18], [6.15, 6.61, 19.18], [3.26, 0.0, 20.41], [3.26, 4.41, 20.41], [0.5, 6.61, 20.41], [6.02, 2.2, 20.41], [4.03, 6.61, 20.41], [2.49, 2.2, 20.41], [1.21, 7.88, 20.41], [5.31, 0.94, 20.41], [5.31, 3.47, 20.41], [1.21, 5.34, 20.41], [6.15, 6.61, 21.64], [0.37, 2.2, 21.64], [4.65, 6.61, 21.78], [1.87, 2.2, 21.78], [0.0, 0.0, 22.34], [0.0, 4.41, 22.34], [2.23, 3.45, 22.4], [2.23, 0.95, 22.4], [4.29, 5.36, 22.4], [4.29, 7.86, 22.4], [1.05, 5.38, 24.09], [1.0, 7.87, 24.15], [5.5, 3.47, 24.09], [5.43, 0.97, 24.01], [3.26, 0.03, 24.12], [3.26, 4.43, 24.13], [5.13, 2.2, 24.68], [1.38, 6.62, 24.74], [3.62, 2.24, 24.83], [2.89, 6.65, 24.84], [0.05, 8.8, 26.2], [0.01, 4.4, 26.09], [3.76, 6.63, 26.05], [2.78, 2.22, 26.06], [0.79, 6.56, 26.14], [5.76, 2.14, 26.02], [4.45, 7.92, 26.11], [2.05, 0.97, 26.04], [2.09, 3.51, 26.12], [4.49, 5.38, 26.02], [2.94, 6.57, 27.29], [3.63, 2.17, 27.29], [1.44, 6.65, 27.52], [5.16, 2.25, 27.39], [3.27, 8.79, 27.88], [3.34, 4.42, 27.87], [5.46, 3.56, 27.86], [5.55, 1.04, 28.08], [1.1, 5.42, 28.24], [1.18, 7.95, 28.03], [2.51, 3.19, 49.61], [1.3, 0.99, 50.47], [6.28, 0.99, 48.08], [4.52, 3.19, 47.92], [2.94, 3.2, 45.76], [1.42, 0.99, 45.76], [6.2, 0.99, 43.56], [4.45, 3.2, 43.56], [2.94, 3.2, 41.35], [1.42, 0.99, 41.35], [6.2, 0.99, 39.14], [4.45, 3.2, 39.14], [2.94, 3.2, 36.93], [1.42, 0.99, 36.93], [6.32, 0.95, 34.59], [4.54, 3.14, 34.84], [2.97, 3.21, 32.75], [1.5, 0.98, 32.27], [5.85, 0.99, 30.32], [4.39, 3.35, 30.6], [2.51, 7.6, 49.61], [1.3, 5.4, 50.47], [6.28, 5.4, 48.08], [4.52, 7.6, 47.92], [2.94, 7.61, 45.76], [1.42, 5.4, 45.76], [6.2, 5.4, 43.56], [4.45, 7.61, 43.56], [2.94, 7.61, 41.35], [1.42, 5.4, 41.35], [6.2, 5.4, 39.14], [4.45, 7.61, 39.14], [2.94, 7.61, 36.93], [1.42, 5.4, 36.93], [6.17, 5.41, 34.7], [4.48, 7.64, 34.76], [3.02, 7.55, 32.55], [1.47, 5.39, 32.52], [6.45, 5.3, 30.14], [4.52, 7.37, 30.37]], "largest_force_eV_per_A": 0.056}, "notes_on_the_results": {"warnings": ["r²SCAN inverts InGaSb₂'s bands, at least with spin–orbit coupling, so its shifts are those of its p and s levels at Γ, which were told apart once beforehand. Its edges are less sure for that."]}, "run_times": ["structure search with the learned potential PET-MAD and D3 (160 atoms): 406 s on 16 vCPUs (AMD EPYC).", "r²SCAN+rVV10 potentials and edges of a bulk crystal in our DFT code, 2 runs (4 to 30 atoms): 4 to 10 s each on 16 vCPUs (AMD EPYC, Intel Xeon).", "HSE06 band edges of a bulk crystal in our DFT code (30 atoms): 8 s on 60 vCPUs (AMD EPYC).", "HSE06 band edges of a bulk crystal in our DFT code (4 atoms): 6 s on 16 vCPUs (AMD EPYC).", "r²SCAN+rVV10 relaxation of a slab in our DFT code, 5 runs (40 to 160 atoms): 33 to 446 s each on 16 vCPUs (AMD EPYC).", "r²SCAN+rVV10 single point of a slab in our DFT code, 5 runs (40 to 160 atoms): 63 to 181 s each on 16 vCPUs (AMD EPYC, Intel Xeon)."]}